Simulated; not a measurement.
{"material": "Fm-3m Pd(100) on P-3m1 Ba₃MgNb₂O₉(01-11)", "family": "metals on semiconductors and insulators", "design": {"substrate": "Ba3MgNb2O9", "film": "Pd", "fit": 1}, "method": "One abrupt interface between two stoichiometric slabs in vacuum, at 0 K, with the film strained to the substrate. Indices are on the axes of each space group's standard setting. Each crystal was relaxed beforehand in r²SCAN+rVV10 in VASP. The learned potential PET-MAD ranked its faces and endings, and with D3 chose the arrangement, and but for magnetic metals and some other magnets set the film's thinning and inner displacements and each slab's far face, which DFT holds as they are. r²SCAN+rVV10 in our DFT code (PAW, 480 eV, dipole correction) relaxed up to 6 Å on each side of the interface, and the same atoms of each slab alone, for up to three pairs of endings. The values are those of the pair with the highest work of separation less the cost of its two cuts, which is the potential's less what the bare slabs gain in DFT. Band edges are those of the unstrained bulk crystals in HSE06, plus any spin–orbit shift from r²SCAN in VASP, lined up by the atoms' potentials in each slab's middle, and followed to the interface along any field there.", "check_against_measurements": {"summary": "The barriers were compared with published measurements on 249 pairs, whatever face was measured and with a pair's two barriers related by its measured gap, and were 0.45 eV off for electrons and 0.53 for holes (root mean square), with the largest misses on wide gaps. Their differences between two substrates under one metal beat predicting none, though for electrons only narrowly without the gaps of over 5 eV, but those between two metals on one substrate didn't: they were 0.44 eV off against 0.38, though 70% of those measured at 0.2 eV or more had the right sign. The works were compared with those of 62 pairs, mostly from liquid drops on ceramics or glass and then raised by 28% (the median by which the solid metals' calculated surface energies exceed their liquids' measured surface tensions), and were 0.76 J/m² too high on average, most of all on nitrides, SiC and diamond, and their differences were worse than predicting none (1.04 against 0.54 J/m²). The dipole is unchecked. Where two metals' barriers were calculated to differ by 0.65 eV or more, the measured difference was typically a third of that, so a ranking of metals is the calculation's, and may not hold in real contacts. The 25 electron barriers that were calculated at 0.6 eV or less, with 1.5 eV or more for holes, were 0.5 eV too low on average. About a fifth of the library was added after this comparison: most of its magnets, ordered alloys and semimetals, every crystal of over 24 atoms, and those with Pr, Nd or a noble gas. Eleven electron barriers with those metals, seven of them Cr's, were then 0.77 eV off, or 0.43 without Cr on BN, which was 2.2 eV too low. Three more were stopped unfinished.", "properties": {"electron barrier": {"bar": "missed, with an error in a change of substrate of 0.63 eV, against a bar of 0.40 and 1.31 for predicting no change", "least_change_taken_as_resolved": "0.65 eV"}, "hole barrier": {"bar": "missed, with an error in a change of substrate of 0.80 eV, against a bar of 0.40 and 1.71 for predicting no change", "least_change_taken_as_resolved": "0.8 eV"}}, "failed": {"a barrier's change between two metals on one substrate": "an error of 0.44 eV, against a bar of 0.40 and 0.38 for predicting no change", "work of separation": "an error in a change of 1.04 J/m², against a bar of 0.45 and 0.54 for predicting no change"}}, "known_limit": "Against measurements of liquid metals on crystals with a gap, this method's works of separation did worse than predicting no change. They are those of ideal, clean faces, and can be many times the measured ones, above all on diamond, SiC and nitrides.", "warnings": ["Nothing tests how far the two crystals would react in time, or whether this interface could be grown. Other faces, endings or oxygen contents can give very different values."], "substrate": {"formula": "Ba3MgNb2O9", "space_group": "P-3m1", "lattice_lengths_A": [5.762, 5.762, 7.072], "face": "(01-11)", "cells_in_the_ending": 1, "outer_planes_before_relaxing": "MgNb₂O₆, Ba₃O₃ at 2.1 Å", "on_the_relaxed_bare_face": "each element's outermost atom lies at a depth of 0.0 Å for O, 0.0 Å for Mg, 0.1 Å for Nb and 1.9 Å for Ba", "hse06_gap_eV": 4.26, "r2scan_rvv10_gap_without_spin_orbit_coupling_eV": 3.29, "spin_orbit_coupling_included": true, "bare_ionisation_energy_eV": 7.3, "bare_electron_affinity_eV": 3.04}, "film": {"formula": "Pd", "space_group": "Fm-3m", "lattice_lengths_A": [3.897, 3.897, 3.897], "face": "(100)", "cells_in_the_ending": 1, "outer_planes_before_relaxing": "Pd, Pd at 1.9 Å", "note": "The lattice lengths are the unstrained crystal's, and the bare levels the strained film's.", "bare_work_function_eV": 5.09}, "fit": "6 cells of Pd(100) on 1 of Ba₃MgNb₂O₉(01-11), with [01-1] along [2-1-10], in 49.9 Å² and 111 atoms; the film is strained by +4.7% and +4.5% in the plane and −7.5% along its normal", "values": {"electron_barrier_eV": 1.37, "hole_barrier_eV": 2.89, "work_of_separation_J_per_m2": 1.83, "shortest_distance_across_A": 2.14, "interface_dipole_eV": 0.68}, "standard_errors": {}, "definitions": {"electron_barrier_eV": "The substrate's conduction edge less the Fermi level.", "hole_barrier_eV": "The Fermi level less the substrate's valence edge.", "work_of_separation_J_per_m2": "The energy to part the interface into two relaxed slabs, with the film still strained.", "shortest_distance_across_A": "The shortest distance between an atom of the substrate and one of the film.", "interface_dipole_eV": "How far joining raises the film's levels against the substrate's, from where a common vacuum level puts them."}, "search": ["the learned potential PET-MAD, with D3's dispersion, relaxed 32 placings of 2 pairs of endings, and has a work of separation of 1.94 J/m² for this one", "Ba₃MgNb₂O₉ ends, before relaxing and in one cell of its face, in MgNb₂O₆, Ba₃O₃ at 2.1 Å"], "other_endings": ["in the same DFT with Ba₃MgNb₂O₉ ending in Ba₃O₃, MgNb₂O₆ at 2.1 Å, which ranks 0.62 J/m² behind: electron barrier 1.69 eV, hole barrier 2.57 eV, dipole +2.87 eV and work of separation 1.21 J/m², with a bare ionisation energy of 4.79 eV for Ba₃MgNb₂O₉ and Pd–O nearest across (its joined cell's furthest atom, of Pd, moved 0.25 Å)"], "bonding": "shortest distance across 2.14 Å (Pd–O, the film's atom first); contacts within 1.17 times their covalent radii and 0.7 Å of both atoms' shortest: Pd–O 12.0 per nm² at 2.14–2.16 Å, Pd–Nb 4.0 per nm² at 2.85–2.86 Å", "structure": {"cell_A": [[5.762, 0.0, 0.0], [2.881, 8.655, 0.0], [0.0, 0.0, 43.2]], "symbols": "O Ba Ba Ba O O Nb O O Mg O O O O Nb O Ba Ba O Ba O Nb O O Mg O O O O Nb O Ba Ba O Ba O Nb O O Mg O O O O Nb O Ba Ba O Ba O Nb O O Mg O O O O Nb O Ba Ba O Ba O Nb O O Mg O O O O Nb Pd Pd Pd Pd Pd Pd Pd Pd Pd Pd Pd Pd Pd Pd Pd Pd Pd Pd Pd Pd Pd Pd Pd Pd Pd Pd Pd Pd Pd Pd Pd Pd Pd Pd Pd Pd", "substrate_atoms": 75, "positions_from_the_learned_potential_A": [[5.76, 8.63, 6.86], [2.89, 8.61, 7.07], [5.77, 5.96, 7.03], [2.89, 2.68, 7.04], [2.88, 5.72, 7.01], [5.76, 2.83, 7.0], [5.76, 2.82, 8.92], [7.24, 7.13, 8.98], [4.29, 7.13, 8.98], [5.76, 8.63, 8.96], [7.19, 4.29, 8.97], [4.33, 4.28, 8.98], [1.4, 1.47, 8.99], [4.37, 1.47, 8.99], [2.88, 5.79, 8.98], [2.88, 5.7, 10.96], [5.76, 5.74, 11.05], [2.88, 2.87, 11.06], [5.76, 2.85, 11.04], [2.88, 8.61, 11.04], [5.76, 8.64, 11.1], [5.76, 8.55, 13.02], [4.36, 4.24, 13.06], [7.16, 4.24, 13.06], [2.88, 5.74, 13.08], [4.32, 1.41, 13.08], [1.44, 1.41, 13.08], [7.16, 7.24, 13.09], [4.36, 7.24, 13.09], [5.76, 2.93, 13.13], [5.76, 2.85, 15.05], [2.88, 2.86, 15.11], [2.88, 8.63, 15.11], [5.76, 8.63, 15.11], [5.76, 5.75, 15.11], [2.88, 5.76, 15.18], [2.88, 5.68, 17.1], [1.48, 1.37, 17.14], [4.28, 1.37, 17.14], [5.76, 2.86, 17.15], [4.32, 7.19, 17.15], [7.2, 7.19, 17.15], [4.28, 4.36, 17.16], [1.48, 4.36, 17.16], [2.88, 0.05, 17.2], [5.76, 8.62, 19.12], [5.76, 5.75, 19.19], [2.88, 8.64, 19.19], [2.88, 5.75, 19.19], [2.88, 2.87, 19.19], [5.76, 2.88, 19.26], [5.76, 2.81, 21.17], [7.24, 7.14, 21.21], [4.28, 7.15, 21.21], [5.76, 8.64, 21.24], [1.44, 4.31, 21.22], [4.32, 4.31, 21.22], [1.4, 1.49, 21.25], [4.36, 1.49, 21.25], [2.88, 5.84, 21.27], [2.88, 5.74, 23.18], [2.88, 2.88, 23.27], [5.76, 5.78, 23.29], [5.76, 2.9, 23.31], [2.88, 8.64, 23.28], [5.76, 8.64, 23.37], [5.76, 8.59, 25.3], [4.36, 4.26, 25.22], [7.16, 4.27, 25.22], [2.88, 5.75, 25.24], [4.33, 1.44, 25.19], [1.43, 1.44, 25.19], [7.17, 7.25, 25.24], [4.35, 7.25, 25.24], [5.76, 2.93, 25.35], [2.88, 5.75, 36.34], [1.44, 4.3, 34.56], [2.88, 5.75, 32.78], [1.44, 4.3, 30.99], [2.88, 5.75, 29.22], [1.45, 4.32, 27.37], [5.76, 5.75, 36.34], [4.32, 4.3, 34.56], [5.76, 5.75, 32.78], [4.32, 4.3, 30.99], [5.76, 5.75, 29.21], [4.31, 4.32, 27.37], [5.76, 8.63, 36.34], [4.32, 7.19, 34.56], [5.76, 8.63, 32.78], [4.32, 7.2, 30.99], [5.76, 8.64, 29.19], [4.31, 7.18, 27.37], [2.88, 8.63, 36.34], [7.2, 7.19, 34.56], [2.88, 8.63, 32.78], [7.2, 7.2, 30.99], [2.88, 8.65, 29.19], [7.22, 7.17, 27.38], [2.88, 2.86, 36.34], [1.44, 1.42, 34.56], [2.88, 2.86, 32.78], [1.44, 1.42, 30.98], [2.88, 2.85, 29.19], [1.45, 1.41, 27.33], [5.76, 2.86, 36.34], [4.32, 1.42, 34.56], [5.76, 2.86, 32.78], [4.32, 1.42, 30.98], [5.76, 2.86, 29.18], [4.32, 1.42, 27.33]], "relaxed_positions_A": [[5.76, 8.63, 6.86], [2.89, 8.61, 7.07], [5.77, 5.96, 7.03], [2.89, 2.68, 7.04], [2.88, 5.72, 7.01], [5.76, 2.83, 7.0], [5.76, 2.82, 8.92], [7.24, 7.13, 8.98], [4.29, 7.13, 8.98], [5.76, 8.63, 8.96], [7.19, 4.29, 8.97], [4.33, 4.28, 8.98], [1.4, 1.47, 8.99], [4.37, 1.47, 8.99], [2.88, 5.79, 8.98], [2.88, 5.7, 10.96], [5.76, 5.74, 11.05], [2.88, 2.87, 11.06], [5.76, 2.85, 11.04], [2.88, 8.61, 11.04], [5.76, 8.64, 11.1], [5.76, 8.55, 13.02], [4.36, 4.24, 13.06], [7.16, 4.24, 13.06], [2.88, 5.74, 13.08], [4.32, 1.41, 13.08], [1.44, 1.41, 13.08], [7.16, 7.24, 13.09], [4.36, 7.24, 13.09], [5.76, 2.93, 13.13], [5.76, 2.85, 15.05], [2.88, 2.86, 15.11], [2.88, 8.63, 15.11], [5.76, 8.63, 15.11], [5.76, 5.75, 15.11], [2.88, 5.76, 15.18], [2.88, 5.68, 17.1], [1.48, 1.37, 17.14], [4.28, 1.37, 17.14], [5.76, 2.86, 17.15], [4.32, 7.19, 17.15], [7.2, 7.19, 17.15], [4.28, 4.36, 17.16], [1.48, 4.36, 17.16], [2.88, 0.05, 17.2], [5.76, 8.62, 19.12], [5.76, 5.75, 19.19], [2.88, 8.64, 19.19], [2.88, 5.75, 19.19], [2.88, 2.87, 19.19], [5.76, 2.88, 19.26], [5.76, 2.81, 21.17], [7.24, 7.15, 21.21], [4.28, 7.15, 21.21], [5.76, 8.64, 21.24], [1.44, 4.31, 21.22], [4.32, 4.31, 21.22], [1.4, 1.49, 21.25], [4.36, 1.49, 21.25], [2.88, 5.83, 21.27], [2.88, 5.74, 23.18], [2.88, 2.87, 23.28], [5.76, 5.77, 23.29], [5.76, 2.9, 23.3], [2.88, 8.65, 23.29], [5.76, 8.64, 23.35], [5.76, 8.58, 25.28], [4.35, 4.27, 25.22], [7.17, 4.27, 25.22], [2.88, 5.75, 25.2], [4.33, 1.44, 25.21], [1.43, 1.44, 25.2], [7.17, 7.25, 25.23], [4.35, 7.25, 25.23], [5.76, 2.95, 25.34], [2.88, 5.75, 36.36], [1.44, 4.31, 34.59], [2.88, 5.75, 32.8], [1.44, 4.3, 31.02], [2.88, 5.75, 29.26], [1.45, 4.32, 27.38], [5.76, 5.75, 36.36], [4.32, 4.31, 34.59], [5.76, 5.75, 32.8], [4.32, 4.3, 31.02], [5.76, 5.75, 29.23], [4.31, 4.33, 27.38], [5.76, 8.64, 36.36], [4.32, 7.2, 34.59], [5.76, 8.64, 32.8], [4.33, 7.2, 31.02], [5.76, 8.65, 29.23], [4.31, 7.17, 27.38], [2.88, 8.64, 36.36], [7.2, 7.2, 34.59], [2.88, 8.64, 32.8], [7.2, 7.2, 31.02], [2.88, 8.64, 29.22], [7.22, 7.17, 27.39], [2.88, 2.87, 36.36], [1.44, 1.43, 34.59], [2.88, 2.87, 32.8], [1.44, 1.43, 31.02], [2.88, 2.86, 29.22], [1.44, 1.42, 27.34], [5.76, 2.87, 36.36], [4.32, 1.43, 34.59], [5.76, 2.87, 32.8], [4.32, 1.43, 31.02], [5.76, 2.86, 29.23], [4.32, 1.42, 27.34]], "largest_force_eV_per_A": 0.043}, "run_times": ["structure search with the learned potential PET-MAD and D3 (111 atoms): 187 s on 16 vCPUs (AMD EPYC).", "r²SCAN+rVV10 potentials and edges of a bulk crystal in our DFT code (15 atoms): 8 s on 16 vCPUs (AMD EPYC).", "HSE06 band edges of a bulk crystal in our DFT code (15 atoms): 10 s on 16 vCPUs (AMD EPYC).", "r²SCAN+rVV10 relaxation of a slab in our DFT code, 5 runs (36 to 111 atoms): 53 to 421 s each on 16 vCPUs (AMD EPYC, Intel Xeon).", "r²SCAN+rVV10 single point of a slab in our DFT code, 5 runs (36 to 111 atoms): 58 to 311 s each on 16 vCPUs (AMD EPYC, Intel Xeon)."]}